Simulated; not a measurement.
{"property": "binding of a point defect to a dislocation", "host": "Nb", "host_structure": "bcc", "dislocation": "1/2⟨111⟩ edge dislocation", "burgers_vector": "1/2⟨111⟩, 2.83 Å long", "line": "⟨112⟩", "glide_plane": "{110}", "defect": "Bi in place of Nb", "series": ["Substitutes for Nb, and its vacancy, at the 1/2⟨111⟩ edge dislocation in Nb, by defect", "Bi in place of Nb at the dislocations of Nb, by dislocation", "Substitutional Bi at the 1/2⟨111⟩ edge dislocation in bcc elements, by host"], "definition": "The defect's energy in the perfect crystal less that at its best place found at the core, each over the same cell without it, so that a positive value means attraction. The defect is defined by the atoms added and removed, and may take any shape.", "cell": "A periodic cell of 414 atoms, 8.0 Å long along the line, has two straight dislocations of opposite sign. Each lies 20 Å from the nearest other, and the cell was strained to cancel its mean normal stresses across the line, which leaves shear stresses of up to 0.2 GPa. One dislocation takes the defect.", "method": "Plane-wave PAW DFT in our DFT code, at 0 K, with no vibrations or spin–orbit coupling. Every run has a cutoff of 330 eV (the middle of its fade, and below the program's default for many elements) and Gaussian smearing of 0.25 eV. PBEsol relaxed the structures, at its own lattice. The values in r²SCAN and RPBE are single points on those, scaled to each one's own volume. Each supercell's energy follows our DFT code's search for lower electronic states, magnetic ones included. The reference is a perfect supercell of 216 atoms with the same length along the line. Forces are under 0.02 eV/Å, with the atoms over 11 Å across the line from the defect held, on a 1×1×2 k-mesh that is shifted by a quarter step. Half-shifted meshes of 2×2×8 and 3×3×8 in the two cells, run from the same moments with no new search, change PBEsol's binding by +0.07 eV, which is added to each method's value. They also decide between places within 0.08 eV.", "search": "At the core the learned potential PET-MAD made 47 relaxations, from unlike sites and from random leaps. DFT relaxed 5 structures: the lowest of those and some sites picked for their strain or bonding. The perfect crystal was searched likewise, with 1 in DFT.", "known_errors": "This kind of calculation narrowly missed its check against measurements. r²SCAN gave 9 of 13 bindings within a factor of 1.5 (median error 18%), while H in Al, N in Fe, O in Ta and Ag in Al were 36 to 70% too weak. Differences between like cases had 13 of 16 signs right, but a median error of 53%, where 50% was allowed. That covers only the hosts Al, Fe, Ni, Cu, Ag, Ta and W. In a test with embedded-atom potentials, this cell bound a vacancy 8% more strongly in W and 2% more strongly in Fe than a cell over twice as wide. In 5 DFT repeats, a line at least half as long again changed the binding by 0.015 eV (3%) on average. In 11 random cases, a search twice as wide and from another seed changed none by over 0.03 eV (3%). On nine bindings in Al, Cu, Mo and W, eight of them in smaller cells, r²SCAN in VASP differed by 0.012 eV (2%) on average, and by at most 0.035 eV (9%). On 27 in Al, Nb and Ta it differed by 0.029 eV (4%) on average, and most for Fe, whose moments differed too: by 0.12 eV (14%) in Ta, and by 0.23 eV in Nb, where our DFT code found no binding. In 58 tests of r²SCAN, PBEsol and RPBE on small cells, these settings gave forces within 0.5% of those at 600 eV with the default cores.", "binding_energy_eV": {"PBEsol": 0.34, "r²SCAN": 0.21, "RPBE": 0.34}, "agreement": "All find attraction. They span 0.13 eV, or 44% of their mean size.", "by_place": {"about": "PBEsol's binding at each unlike place that it relaxed, on the relaxations' mesh, plus the finer meshes' change of the best place's binding. So the other rows can be 0.1 eV off.", "columns": ["x from the core's middle (Å)", "y", "the clean site's volume (% over the crystal's)", "nearest atoms", "binding (eV)"], "rows": [[0.4, 1.9, 12.2, "14 Nb at 2.88–3.55 Å", 0.34], [-0.7, 1.9, 12.0, "13 Nb at 2.88–3.48 Å", 0.33], [13.4, 0.0, 0.1, "14 Nb at 2.94–3.31 Å", -0.04, "between the dislocations"], [-1.0, -0.7, -3.5, "12 Nb at 2.73–3.28 Å", -0.22], [-1.9, -0.6, -3.3, "12 Nb at 2.73–3.34 Å", -0.28]]}, "structures_in_PBEsol": {"about": "Of the main states. Atoms are given in Å from the guest, with z along the line, and at the core y normal to {110}. The crystal's nearest neighbours are 2.83 Å apart. A Löwdin charge depends on its basis, and suits only a comparison of the two places.", "clean_core": {"atoms_unlike_the_crystal's_by_common_neighbour_analysis_in_8.02_ang_of_line": {"other": 13}}, "at_the_core": {"ang_from_the_core's_middle": 1.9, "side": "away from the extra half-plane (stretched)", "clean_site's_Voronoi_volume_percent_over_the_crystal's": 12.2, "nearest_atoms": "14 Nb at 2.88–3.55 Å", "ang_off_its_site": 0.08, "host_atoms_that_moved_over_0.3_bonds": 0, "Lowdin_charge_e": -0.13, "moment_added_to_the_cell_muB": 0.0, "atoms": ["Bi 0.00 0.00 0.00", "Nb 1.05 2.30 -1.38", "Nb -1.06 2.29 1.40", "Nb 0.40 -2.53 1.39", "Nb -0.48 -2.54 -1.37", "Nb 1.19 -0.07 2.81", "Nb -1.21 -0.08 -2.80", "Nb -2.02 2.21 -1.35", "Nb 2.01 2.22 1.36", "Nb 3.29 0.07 0.03", "Nb -3.31 0.05 -0.02", "Nb 2.23 0.01 -2.61", "Nb -2.26 -0.01 2.61", "Nb 2.11 -2.49 -1.22", "Nb -2.19 -2.51 1.22", "Nb 2.95 -2.39 1.43", "Nb -3.02 -2.41 -1.43"]}, "in_the_perfect_crystal": {"nearest_atoms": "14 Nb at 2.94–3.28 Å", "ang_off_its_site": 0.0, "host_atoms_that_moved_over_0.3_bonds": 0, "Lowdin_charge_e": -0.08, "moment_added_to_the_cell_muB": 0.0, "atoms": ["Bi 0.00 0.00 0.00", "Nb -0.98 2.41 1.38", "Nb 0.98 -2.41 -1.38", "Nb 2.94 -0.01 0.00", "Nb -0.98 0.00 -2.77", "Nb -2.94 0.01 0.00", "Nb 0.98 0.00 2.77", "Nb -0.98 -2.41 1.38", "Nb 0.98 2.41 -1.38", "Nb 1.90 0.00 -2.64", "Nb -1.90 0.00 2.64", "Nb 1.90 2.32 1.33", "Nb -1.90 -2.32 -1.33", "Nb 1.90 -2.32 1.33", "Nb -1.90 2.32 -1.33"]}}, "run_times": ["PBEsol relaxation of the host alone in the dipole's cell, with a search for lower electronic states, in our DFT code (414 atoms): 116 s on one H200.", "a search of a defect's sites and shapes, with the learned potential PET-MAD, 2 runs (216 to 414 atoms): 64 to 117 s each on 16 vCPUs (AMD EPYC).", "PBEsol relaxation of the defect in the dipole's cell, with a search for lower electronic states, in our DFT code, 5 runs (414 atoms): 80 to 98 s each on one H100.", "PBEsol single point of the host alone in the dipole's cell, on a finer mesh, in our DFT code (414 atoms): 38 s on one H200.", "PBEsol single point of the defect in the dipole's cell, on a finer mesh, in our DFT code, 2 runs (414 atoms): 35 s each on one H100.", "r²SCAN single point of the defect in the dipole's cell, with a search for lower electronic states, in our DFT code (414 atoms): 125 s on one H100.", "r²SCAN single point of the host alone in the dipole's cell, with a search for lower electronic states, in our DFT code (414 atoms): 129 s on one H200.", "RPBE single point of the defect in the dipole's cell, with a search for lower electronic states, in our DFT code (414 atoms): 71 s on one H100.", "RPBE single point of the host alone in the dipole's cell, with a search for lower electronic states, in our DFT code (414 atoms): 71 s on one H200.", "PBEsol relaxation of the host alone in the perfect supercell, with a search for lower electronic states, in our DFT code (216 atoms): 700 s on 16 vCPUs (AMD EPYC).", "PBEsol relaxation of the defect in the perfect supercell, with a search for lower electronic states, in our DFT code (216 atoms): 27 s on one H100.", "PBEsol single point of the host alone in the perfect supercell, on a finer mesh, in our DFT code (216 atoms): 21 s on one H100.", "PBEsol single point of the defect in the perfect supercell, on a finer mesh, in our DFT code (216 atoms): 21 s on one H100.", "r²SCAN single point of the defect in the perfect supercell, with a search for lower electronic states, in our DFT code (216 atoms): 43 s on one H100.", "r²SCAN single point of the host alone in the perfect supercell, with a search for lower electronic states, in our DFT code (216 atoms): 1,502 s on 16 vCPUs (AMD EPYC).", "RPBE single point of the defect in the perfect supercell, with a search for lower electronic states, in our DFT code (216 atoms): 25 s on one H100.", "RPBE single point of the host alone in the perfect supercell, with a search for lower electronic states, in our DFT code (216 atoms): 779 s on 16 vCPUs (AMD EPYC)."]}